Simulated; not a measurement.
{"film": "amorphous In–Ga oxide (In:Ga = 1:1)", "defect": "one H in an oxygen vacancy", "series": "Single H atoms in oxygen vacancies in amorphous In–Ga oxide (In:Ga = 1:1), from site to site", "method": "Plane-wave PAW DFT in our DFT code, at the one k-point (¼, ¼, ¼) and at the film's own fixed lattice. r²SCAN found the structures, with the middle of a smooth cutoff at 330 eV in the searches and then at 540 eV. HSE06, DD-PBE0 and HISS are single points at those structures, at 510 eV. DD-PBE0 has 1/ε∞ = 0.275 of exact exchange, by the film's calculated ε∞, and HISS is a double range-separated hybrid. An even number of electrons was relaxed without spin, and then tested for a lower magnetic state in r²SCAN, but in the hybrids only at saddles with a narrow gap. \"HSE06, relaxed\" is no single point, but has each structure converged again in HSE06. At each charge DFT relaxed starting structures about the site, and for a full shell that stayed there a learned potential proposed more. The lowest form at the site was taken, which needn't be the lowest in the cell. Where hops were searched, it then settled, step by step, into any lower minimum that it reaches with its electrons kept, either over less than 0.2 eV or, if that minimum is no hop away, by a way no higher than its lowest hop. Values are for the settled form unless they say otherwise. Only forms with the H on metal were searched, and a hydroxyl beside trapped electrons may lie lower. Further electrons count as the defect's if a metal within 4.2 Å of the H has a good share of them, so their trap may be a new bond beside it. Some starts at −1 moved metals or an O by 1 to 3 Å to make room for one, and how fast such a form arises is unknown. The learned potential followed up only the first round of those starts, and only where that gave a new or lower form. A hop moves an O or H by over 1.5 Å to another site, or changes what an H is bonded to. It keeps any trapped electrons at every minimum and saddle on its way, and in r²SCAN has a barrier back of at least 0.15 eV. Its barrier is r²SCAN's highest saddle over the start, with no zero-point energy or correction for images. Where it has several, those within 0.1 eV of that one were tested too, and some lower ones, as where its prefactor is large. Its rate adds the waiting time over any of them that lengthens the wait by a quarter or more in some method. An untested one may still be the slowest. A rate is along that one way, and counts no time in any minimum but the start. A hop's end may fall further. A single hop may be undone, so these aren't the activation energies of diffusion. Climbing-image nudged elastic bands (NEBs) ran towards the likeliest neighbouring minima. A saddle was sought at each hump, and any that converged was relaxed down both sides, until saddles, or NEBs with no hump, joined the two ends, or a few rounds had run. The lowest hops found are given, with each sort of end in turn. Rates are from harmonic transition-state theory with quantum modes and no thermal expansion, times Skodje and Truhlar's tunnelling factor for a parabolic barrier. A prefactor is one saddle's rate divided by exp(−barrier/kT), so it includes the zero-point energy, which the barrier leaves out. Every method's rate has r²SCAN's prefactor, in which any other mode within 15 cm⁻¹ of zero counts as 15. The modes are the whole cell's, at the lower cutoff. Structures and charges are r²SCAN's. In, Ga and Zn count as bonded to O within 2.65, 2.35 and 2.5 Å, and to H within 2.45, 2.2 and 2.25. A bond to O is broken or made if it passes that by 0.15 Å on both sides. Coordinates are in Å from the O, the vacant site, the H or the middle of two H.", "film's_making": "The film is modelled by 8 cubic, periodic and stoichiometric cells of 180 atoms, with no surface and no hydrogen of their own. A learned potential cooled each from a melt, at 10 K/ps from 1,900 to 700 K, at no pressure. r²SCAN relaxed the cells to zero pressure, though a cube keeps a shear stress of about 1 GPa, and aged them: it put a vacancy (neutral, and +2) or a proton at each O, or a hydride beside each metal atom, relaxed, undid that and relaxed again, and kept any form that was over 0.04 eV lower with no O–O or metal–metal bond. A wider search can still find lower ones. A sputtered or ALD film isn't made so, and its structure may differ.", "known_errors": "At 34 sites r²SCAN's search was repeated with twice the effort and another seed. Of their 50 lowest barriers, 37 stayed within 0.05 eV. The rest moved by a median of 24%, and three several-fold, mostly as the defect began in another form. At the full cutoff and with opposite finite differences, 12 hops' r²SCAN prefactors moved by 0.08 of a decade (root mean square; 20%), but the harmonic approximation itself wasn't tested. Converged again in cells eight times as large, in r²SCAN at the lower cutoff, 61 barriers moved by 0.10 eV (root mean square; 12% of their mean), and most where the defect rearranges the film widely. Nine more had saddles whose filled level lay over r²SCAN's conduction edge or within 0.3 eV of it, and at least four of those ionised. Even with their electrons kept at the defect, the nine fell by 25% on average (17% in HSE06 at those structures), and two by over 75%. At the same structures, 31 r²SCAN barriers differed in VASP by 0.05 eV (root mean square; 6%). Against the RPA at the same structures, 36 barriers of defects with H were on average 12% lower in r²SCAN, and 7 to 8% in HSE06 and DD-PBE0, while HISS's scattered by 12%. For 24 of bare vacancies, the root mean square difference was 5% in HSE06 and DD-PBE0, 10% in r²SCAN and 14% in HISS.", "lab_check": "We found no measured barrier or rate that is known to be this defect's, so these values are unchecked. Models of films' anneals and transistors' drift that were built on like calculations have missed their tests against measurements.", "cell": {"atoms": "In36 Ga36 O108", "side_Å": 13.21, "film's_density_g/cm³": 6.02}, "site": "cell 2, site 102 (In3Ga), an O that was chosen at random, apart from its cell's others, but its defect then led to a lower form of the cell, in which it needn't be a typical one", "charges": [{"charge": "+1", "start": {"vacant_O_site_in_the_perfect_film": {"its_metals_(and_how_many_O_each_has)": "Ga at 1.88 Å (5 O), In at 2.14 Å (6 O), In at 2.35 Å (6 O), In at 2.49 Å (6 O)", "Bader_charge_e": -1.31, "electron's_potential_energy_over_the_mean_at_O_eV": 0.45}, "hydrogen_is": "H on metal", "hydrogen": [{"nearest_O_Å": 2.579, "its_metals": "Ga at 1.66 Å (4 O), In at 1.96 Å (5 O)", "Bader_charge_e": -0.47}]}, "search": "36 relaxations at neighbouring places, 19 NEBs and 24 saddles", "ionising": "It can give electrons to the conduction band, as it becomes a hydroxyl. In r²SCAN the lowest such way found has its top 1.76 eV over the start. That is only an upper bound, and has no rate, since the band lies well over its true edge at this k-point.", "hops": [{"hop": "from H on metal to a hydroxyl", "saddles_on_the_way": 1, "H_moves_Å": [1.98], "film's_change": {"furthest_move": "Ga by 0.58 Å", "move_over_0.5_Å": "1 Ga", "bonds_broken": "1 Ga–O", "bonds_made": "1 Ga–O"}, "saddle": {"its_unstable_mode_moves_most": "H", "hydrogen": [{"nearest_O_Å": 1.43, "next_O_Å": 2.54, "between_those_O_Å": 2.8, "nearest_O's_metals": "Ga at 1.96 Å (5 O), In at 2.09 Å (5 O)", "its_metals": "Ga at 1.93 Å (4 O), In at 2.19 Å (5 O)", "Bader_charge_e": -0.09}], "atoms_within_3.5_Å_of_the_moving_H_xyz": "H 0.00 0.00 0.00; O 0.93 -0.42 -1.00; Ga -1.91 0.17 -0.21; In 0.08 1.87 1.12; Ga 0.64 1.24 -2.00; O -1.29 1.01 -1.94; O -1.97 -1.66 -0.43; In -0.38 -2.60 0.59; O 0.96 2.51 -0.66; O 1.49 -2.12 1.32; O 2.12 1.24 1.79; O -0.79 1.28 2.94; In 2.94 -0.87 -1.34; O -1.80 2.84 0.09; In 2.06 -0.59 2.70; O -3.19 0.14 1.41", "imaginary_wavenumber_cm⁻¹": 1341}, "end": {"hydrogen_is": "a hydroxyl", "hydrogen": [{"nearest_O_Å": 0.972, "next_O_Å": 2.0, "between_those_O_Å": 2.81, "nearest_O's_metals": "Ga at 2.07 Å (5 O), In at 2.09 Å (5 O)", "Bader_charge_e": 0.58}], "trapped_electrons": {"of_the_highest_filled_level": "Ga with 4 O has 18% (and gains 0.58 e), In with 5 O has 12% (and gains 0.40 e)", "closest_of_those_metals": "Ga–In at 2.78 Å, against 3.18 in the perfect film"}}, "end_over_the_start_eV": {"r²SCAN": 0.18, "HSE06": 0.12, "DD-PBE0": 0.16, "HISS": 0.31, "HSE06, relaxed": 0.1}, "barrier_eV": {"r²SCAN": 1.14, "HSE06": 1.15, "DD-PBE0": 1.19, "HISS": 1.35, "HSE06, relaxed": 1.14}, "barrier's_range_across_methods": {"eV": 0.22, "percent_of_their_mean": 18}, "zero-point_change_eV": -0.09, "rates": {"100 °C": {"prefactor_THz": 560.0, "log10_of_the_rate_per_second": {"r²SCAN": -0.6, "HSE06": -0.8, "DD-PBE0": -1.3, "HISS": -3.5, "HSE06, relaxed": -0.7}, "range_in_decades": 2.9, "H's_rate_over_D's": 5.2}, "250 °C": {"prefactor_THz": 140.0, "log10_of_the_rate_per_second": {"r²SCAN": 3.2, "HSE06": 3.1, "DD-PBE0": 2.7, "HISS": 1.1, "HSE06, relaxed": 3.1}, "range_in_decades": 2.1, "H's_rate_over_D's": 2.5}, "400 °C": {"prefactor_THz": 86.0, "log10_of_the_rate_per_second": {"r²SCAN": 5.4, "HSE06": 5.3, "DD-PBE0": 5.0, "HISS": 3.8, "HSE06, relaxed": 5.4}, "range_in_decades": 1.6, "H's_rate_over_D's": 1.9}}}, {"hop": "from H on metal to a hydroxyl", "saddles_on_the_way": 1, "H_moves_Å": [3.13], "film's_change": {"furthest_move": "O by 0.89 Å", "move_over_0.5_Å": "2 O", "bonds_broken": "3 In–O"}, "saddle": {"its_unstable_mode_moves_most": "H", "hydrogen": [{"nearest_O_Å": 1.448, "next_O_Å": 2.35, "between_those_O_Å": 2.82, "nearest_O's_metals": "Ga at 2.00 Å (6 O), In at 2.18 Å (6 O), In at 2.26 Å (7 O)", "its_metals": "Ga at 1.72 Å (4 O), In at 1.93 Å (4 O)", "Bader_charge_e": -0.13}], "atoms_within_3.5_Å_of_the_moving_H_xyz": "H 0.00 0.00 0.00; O -0.54 1.29 -0.37; Ga -0.62 -1.53 -0.49; In 1.64 0.13 1.01; O 0.08 -0.74 -2.23; O -2.17 -0.63 -1.17; O 2.35 0.70 -0.87; In -2.48 0.57 0.57; Ga -1.31 0.90 -2.17; O -1.90 -1.59 1.13; O 0.62 -0.49 2.73; Ga 2.00 -0.53 -2.25; O -1.15 1.90 2.19; In -0.04 3.10 0.74; O 2.04 2.26 1.17; O -0.50 -3.33 -0.69", "imaginary_wavenumber_cm⁻¹": 1194}, "end": {"hydrogen_is": "a hydroxyl", "hydrogen": [{"nearest_O_Å": 0.998, "next_O_Å": 1.6, "between_those_O_Å": 2.57, "nearest_O's_metals": "Ga at 1.95 Å (6 O), In at 2.19 Å (6 O)", "Bader_charge_e": 0.61}], "trapped_electrons": {"of_the_highest_filled_level": "Ga with 4 O has 21% (and gains 0.60 e), In with 4 O has 16% (and gains 0.50 e)", "closest_of_those_metals": "Ga–In at 2.76 Å, against 3.18 in the perfect film"}}, "end_over_the_start_eV": {"r²SCAN": -0.15, "HSE06": -0.28, "DD-PBE0": -0.27, "HISS": -0.2, "HSE06, relaxed": -0.28}, "barrier_eV": {"r²SCAN": 1.47, "HSE06": 1.52, "DD-PBE0": 1.56, "HISS": 1.71, "HSE06, relaxed": 1.52}, "barrier's_range_across_methods": {"eV": 0.25, "percent_of_their_mean": 16}, "zero-point_change_eV": -0.06, "rates": {"100 °C": {"prefactor_THz": 180.0, "log10_of_the_rate_per_second": {"r²SCAN": -5.6, "HSE06": -6.3, "DD-PBE0": -6.8, "HISS": -8.9, "HSE06, relaxed": -6.3}, "range_in_decades": 3.3, "H's_rate_over_D's": 3.1}, "250 °C": {"prefactor_THz": 74.0, "log10_of_the_rate_per_second": {"r²SCAN": -0.3, "HSE06": -0.8, "DD-PBE0": -1.2, "HISS": -2.6, "HSE06, relaxed": -0.8}, "range_in_decades": 2.4, "H's_rate_over_D's": 2.0}, "400 °C": {"prefactor_THz": 54.0, "log10_of_the_rate_per_second": {"r²SCAN": 2.7, "HSE06": 2.4, "DD-PBE0": 2.1, "HISS": 0.9, "HSE06, relaxed": 2.4}, "range_in_decades": 1.8, "H's_rate_over_D's": 1.7}}}, {"hop": "H moves among the metals", "saddles_on_the_way": 2, "H_moves_Å": [3.33], "film's_change": {"furthest_move": "O by 0.98 Å", "move_over_0.5_Å": "1 O", "bonds_broken": "1 In–O and 1 Ga–O", "bonds_made": "1 Ga–O"}, "saddle": {"its_unstable_mode_moves_most": "H", "hydrogen": [{"nearest_O_Å": 2.259, "its_metals": "In at 1.87 Å (4 O), In at 2.35 Å (5 O)", "Bader_charge_e": -0.41}], "atoms_within_3.5_Å_of_the_moving_H_xyz": "H 0.00 0.00 0.00; In 0.23 -0.49 1.79; O -0.85 -0.52 -2.03; In 1.24 -0.73 -1.86; O 0.57 1.69 1.54; O -0.34 -2.33 0.75; In -1.39 2.06 0.69; Ga 2.04 1.77 0.47; O -0.77 2.54 -1.26; O 2.95 0.13 0.20; Ga -1.12 1.31 -2.67; O 1.83 -1.81 1.97; In -2.18 -2.61 -0.07; O 0.73 1.25 -3.17", "imaginary_wavenumber_cm⁻¹": 546}, "end": {"hydrogen_is": "H on metal", "hydrogen": [{"nearest_O_Å": 2.294, "its_metals": "In at 1.78 Å (5 O), Ga at 1.83 Å (4 O)", "Bader_charge_e": -0.45}]}, "end_over_the_start_eV": {"r²SCAN": 1.32, "HSE06": 1.25, "DD-PBE0": 1.24, "HISS": 1.22, "HSE06, relaxed": 1.23}, "barrier_eV": {"r²SCAN": 1.79, "HSE06": 1.74, "DD-PBE0": 1.75, "HISS": 1.79, "HSE06, relaxed": 1.72}, "barrier's_range_across_methods": {"eV": 0.07, "percent_of_their_mean": 4}, "zero-point_change_eV": -0.05, "rates": {"100 °C": {"prefactor_THz": 140.0, "log10_of_the_rate_per_second": {"r²SCAN": -10.0, "HSE06": -9.4, "DD-PBE0": -9.5, "HISS": -10.1, "HSE06, relaxed": -9.1}, "range_in_decades": 1.0, "H's_rate_over_D's": 2.1}, "250 °C": {"prefactor_THz": 100.0, "log10_of_the_rate_per_second": {"r²SCAN": -3.2, "HSE06": -2.8, "DD-PBE0": -2.8, "HISS": -3.3, "HSE06, relaxed": -2.5}, "range_in_decades": 0.7, "H's_rate_over_D's": 1.7}, "400 °C": {"prefactor_THz": 88.0, "log10_of_the_rate_per_second": {"r²SCAN": 0.6, "HSE06": 0.9, "DD-PBE0": 0.9, "HISS": 0.5, "HSE06, relaxed": 1.1}, "range_in_decades": 0.5, "H's_rate_over_D's": 1.6}}}]}], "note_on_the_runs": "A run of rough relaxations has up to four, with the time of all and the steps of the longest.", "run_times": ["rough r²SCAN relaxations of a search, in our DFT code, 9 runs (180 atoms): 387 to 698 s each on 8 vCPUs (AMD EPYC).", "rough r²SCAN bands, with their saddles and descents, in our DFT code, 19 runs (180 atoms): 276 to 2,150 s each on 8 vCPUs (AMD EPYC, Intel Xeon).", "r²SCAN saddle search and single point, in our DFT code, 4 runs (180 atoms): 384 to 592 s each on 8 vCPUs (AMD EPYC, Intel Xeon).", "single points in HSE06, DD-PBE0, HISS, with the search for lower states, in our DFT code, 6 runs (180 atoms): 40 to 54 s each on one H200.", "HSE06 saddle search and single point, in our DFT code, 3 runs (180 atoms): 31 to 41 s each on one H200.", "r²SCAN relaxation and single point, in our DFT code, 3 runs (180 atoms): 260 to 405 s each on 8 vCPUs (AMD EPYC).", "HSE06 relaxation and single point, in our DFT code, 3 runs (180 atoms): 22 to 32 s each on one H200.", "the whole cell's rough r²SCAN force constants, by finite differences, in our DFT code, 4 runs (180 atoms): 192 to 226 s each on one H200."]}